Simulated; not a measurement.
{"title": "Ordered monolayers of R–SO₃H (R = butyl) on bare GaN(10-10)", "method": "Plane-wave PAW DFT in VASP 6.6.1, at 0 K with no vibrations. rev-vdW-DF2 relaxed the structures, and r²SCAN+rVV10, optB88-vdW and BEEF-vdW are single points on those. The three vdW-DFs use VASP's recommended PAW datasets at 500 eV, and r²SCAN+rVV10 harder ones at 600 eV. The single points have real-space projectors, a dipole correction and on a metal a finer mesh of k-points than the relaxations. Smearing is Gaussian, of 0.15 eV on a metal and otherwise 0.03, and energies are extrapolated to none. At each density, rigid molecules with extended chains were packed from random starts, the learned potential PET-MAD-S with D3 relaxed and varied the best of those, and DFT relaxed the lowest few. The free molecule is the lowest of up to four conformers, with its chain extended. A second search on the potential began from the lowest arrangements of the heads and their protons that it had found with ethyl tails.", "known_errors": "This kind of calculation missed our marks against measured monolayers, each of which was compared at its measured density, or else at the one with the lowest energy per molecule. For 33 layers the change of work function was off by 0.5 to 0.6 eV (69 to 87%, by the functional), mostly too negative, which is about as poor as guessing one value. Only 8 of those were measured from a clean face, and there rev-vdW-DF2 was off by 0.4 eV (56%). The tilts of 22 were off by 23° (109%), mostly too large. The thicknesses of 13 were off by 18%, and the densities of 18 by 19%, both mostly too small. The energies are unchecked. A second, harder search of 55 random layers found a packing over 0.1 eV lower for 3 of them, by up to 0.3 eV (16%). It moved their changes of work function, which depend strongly on the packing, by about 0.14 eV (12%) on average, and by up to 1.6 eV. Finer k-points moved 16 layers' energies by at most 0.02 eV (0.3% on average). The layer is a perfect crystal with at most three molecules in its cell, on a flat face. So small a cell can space the heads unevenly, which overstates a layer's crowding. A real layer has disordered chains, domains and pinholes, and may rebuild the face, as thiolates do on Cu, Ag and Au by binding adatoms. The search started from the stated form of the head, with acidic protons free to move, so another form may be lower. No barrier to forming the layer, or to its falling apart, was calculated. The energies leave out the entropy that a gas loses on binding, and any solvent, so they don't by themselves say which density forms. ", "face": {"name": "bare GaN(10-10)", "made": "The slab was cut from the bulk crystal, with 4 bilayers and a bare, relaxed back. The lowest 2 are held. It keeps the lattice constants of r²SCAN+rVV10, and was relaxed again in each layer's own cell."}, "molecule": {"formula": "C₄H₁₀O₃S", "smiles": "OS(=O)(=O)CCCC", "R": "butyl"}, "equation": "R–SO₃H → RSO₃* + H*", "notation": "* marks what is on the face, and a negative energy is downhill from the clean face and the gas. The H* is on one of the face's anions. A tilt is from the face's normal, and the thickness runs from the clean face's highest atom to each molecule's highest, both other than H, and is averaged over the cell's molecules. The change of work function is that of the vacuum level over the face, against that under the slab. It leaves out band bending.", "layers": [{"molecules_per_nm²": 4.06, "area_per_molecule_Å²": 24.7, "molecules_in_the_cell": 2, "k_points": "2×3", "energy_of_the_equation_per_molecule_eV": {"rev-vdW-DF2": -3.7, "r²SCAN+rVV10": -4.01, "optB88-vdW": -3.99, "BEEF-vdW": -3.48}, "energy_per_area_in_rev-vdW-DF2_eV_per_nm²": -15.0, "change_of_work_function_eV": {"rev-vdW-DF2": -0.59, "r²SCAN+rVV10": -0.51, "optB88-vdW": -0.58, "BEEF-vdW": -0.45}, "tilt_of_each_tail_degrees": [23, 39], "thickness_Å": 7.2, "gauche_bonds_within_the_cell's_tails": 0, "each_molecule's_bonds_to_the_face_Å": ["O–Ga 1.91", "O–Ga 1.95, O–Ga 2.01"], "packings_relaxed_with_the_potential": 476, "DFT's_other_packings_above_it_eV_per_molecule": [0.01, 0.03, 0.04]}, {"molecules_per_nm²": 3.04, "area_per_molecule_Å²": 32.9, "molecules_in_the_cell": 1, "k_points": "3×3", "energy_of_the_equation_per_molecule_eV": {"rev-vdW-DF2": -4.1, "r²SCAN+rVV10": -4.47, "optB88-vdW": -4.39, "BEEF-vdW": -3.79}, "energy_per_area_in_rev-vdW-DF2_eV_per_nm²": -12.5, "change_of_work_function_eV": {"rev-vdW-DF2": -0.23, "r²SCAN+rVV10": -0.17, "optB88-vdW": -0.22, "BEEF-vdW": -0.13}, "tilt_of_each_tail_degrees": [59], "thickness_Å": 5.4, "gauche_bonds_within_the_cell's_tails": 0, "each_molecule's_bonds_to_the_face_Å": ["O–Ga 1.96, O–Ga 2.03"], "packings_relaxed_with_the_potential": 237, "DFT's_other_packings_above_it_eV_per_molecule": [0.02, 0.11]}, {"molecules_per_nm²": 2.43, "area_per_molecule_Å²": 41.1, "molecules_in_the_cell": 2, "k_points": "1×3", "energy_of_the_equation_per_molecule_eV": {"rev-vdW-DF2": -4.01, "r²SCAN+rVV10": -4.39, "optB88-vdW": -4.29, "BEEF-vdW": -3.71}, "energy_per_area_in_rev-vdW-DF2_eV_per_nm²": -9.8, "change_of_work_function_eV": {"rev-vdW-DF2": -0.27, "r²SCAN+rVV10": -0.21, "optB88-vdW": -0.26, "BEEF-vdW": -0.17}, "tilt_of_each_tail_degrees": [45, 88], "thickness_Å": 5.1, "gauche_bonds_within_the_cell's_tails": 1, "each_molecule's_bonds_to_the_face_Å": ["O–Ga 1.95, O–Ga 2.05", "O–Ga 1.97, O–Ga 1.99"], "packings_relaxed_with_the_potential": 480, "DFT's_other_packings_above_it_eV_per_molecule": [0.02, 0.04]}], "between_the_densities": {"molecules_per_nm²_with_the_lowest_energy_per_molecule": {"rev-vdW-DF2": 3.04, "r²SCAN+rVV10": 3.04, "optB88-vdW": 3.04, "BEEF-vdW": 3.04}, "one_density_is_within_0.05_eV_of_the_lowest_in_every_method": true, "energy_of_each_added_molecule_eV": {"from 2.43 to 3.04 per nm²": {"rev-vdW-DF2": -4.5, "r²SCAN+rVV10": -4.8, "optB88-vdW": -4.8, "BEEF-vdW": -4.1}, "from 3.04 to 4.06 per nm²": {"rev-vdW-DF2": -2.5, "r²SCAN+rVV10": -2.6, "optB88-vdW": -2.8, "BEEF-vdW": -2.5}}, "note": "An added molecule's energy is a small difference between two layers, which magnifies their errors several times."}, "structure_of_one_layer": {"molecules_per_nm²": 4.06, "cell_Å": [[-8.053, 1.516, 0.0], [-0.323, -6.063, 0.0], [0.0, 0.0, 36.0]], "atoms_Å": ["Ga -1.47 -0.62 1.25 held", "N -2.65 -5.10 1.00 held", "Ga -1.55 -3.80 1.80 held", "N -2.48 -2.09 1.88 held", "Ga -0.33 -6.04 3.78 held", "N -1.26 -4.34 3.73 held", "Ga -8.21 -1.52 4.62 held", "N -1.09 -1.32 4.65 held", "Ga -6.98 -3.78 6.51", "N -7.92 -2.07 6.50", "Ga -1.57 -3.78 7.42", "N -2.48 -2.06 7.43", "Ga -8.06 1.53 9.28", "N -1.26 -4.36 9.29", "Ga -0.18 -3.02 10.17", "N -3.88 -2.82 10.20", "Ga -7.06 -3.65 1.25 held", "N -7.91 -2.07 1.00 held", "Ga -6.81 -0.77 1.80 held", "N -7.74 0.94 1.88 held", "Ga -5.59 -3.01 3.78 held", "N -6.52 -1.31 3.73 held", "Ga -5.42 -0.00 4.62 held", "N -6.68 -4.35 4.65 held", "Ga -4.19 -2.27 6.52", "N -5.13 -0.56 6.49", "Ga -6.81 -0.76 7.43", "N -7.75 0.96 7.45", "Ga -5.53 -3.01 9.33", "N -6.51 -1.32 9.32", "Ga -5.39 0.00 10.17", "N -1.09 -1.33 10.17", "Ga -4.27 -2.13 1.25 held", "N -5.12 -0.56 1.00 held", "Ga -4.02 0.75 1.80 held", "N -5.27 -3.61 1.88 held", "Ga -2.80 -1.50 3.78 held", "N -3.73 0.21 3.73 held", "Ga -2.95 -4.55 4.62 held", "N -3.88 -2.83 4.65 held", "Ga -1.40 -0.75 6.51", "N -2.65 -5.10 6.49", "Ga -4.36 -5.30 7.40", "N -5.30 -3.58 7.44", "Ga -2.85 -1.54 9.31", "N -3.72 0.20 9.24", "Ga -3.01 -4.46 10.12", "N -6.67 -4.37 10.19", "O -0.01 -3.77 11.91", "S -0.04 -2.95 13.23", "O -1.32 -3.12 13.90", "O 0.37 -1.57 12.96", "C 1.22 -3.82 14.16", "C 1.37 -3.30 15.58", "C 2.38 -4.13 16.37", "C 2.54 -3.63 17.81", "H 2.14 -3.73 13.57", "H 0.90 -4.87 14.13", "H 1.68 -2.24 15.56", "H 0.39 -3.33 16.09", "H 3.35 -4.13 15.85", "H 2.05 -5.19 16.38", "H 2.87 -2.58 17.82", "H 3.29 -4.22 18.36", "H 1.59 -3.69 18.36", "O -4.84 -0.32 12.01", "S -3.82 0.50 12.77", "O -4.36 1.74 13.29", "O -2.58 0.69 11.91", "C -3.31 -0.57 14.09", "C -2.15 0.04 14.89", "C -1.94 -0.70 16.22", "C -0.72 -0.16 16.96", "H -3.05 -1.54 13.65", "H -4.22 -0.67 14.70", "H -1.24 -0.01 14.28", "H -2.35 1.11 15.09", "H -1.82 -1.78 16.01", "H -2.84 -0.59 16.85", "H 0.19 -0.29 16.35", "H -0.56 -0.69 17.91", "H -0.83 0.91 17.18", "H -1.23 -1.02 11.14", "H -6.84 -4.09 11.16"]}, "run_times": ["rev-vdW-DF2 relaxation of a molecule in VASP, with the learned potential PET-MAD-S choosing the steps, 3 runs (18 atoms): 219 to 421 s each on 32 vCPUs (AMD EPYC, Intel Xeon).", "single points of a molecule in VASP, in rev-vdW-DF2, optB88-vdW, BEEF-vdW (18 atoms): 311 s on 32 vCPUs (AMD EPYC).", "single points of a molecule in VASP, in r²SCAN+rVV10 (18 atoms): 372 s on 32 vCPUs (AMD EPYC).", "search over packings with the learned potential PET-MAD-S and D3, 12 runs (72 to 116 atoms): 527 to 1,072 s each on 32 vCPUs (AMD EPYC, Intel Xeon).", "rev-vdW-DF2 relaxation in VASP, with the learned potential PET-MAD-S choosing the steps, 10 runs (80 to 116 atoms): 307 to 1,332 s each on 32 vCPUs (AMD EPYC, Intel Xeon).", "rev-vdW-DF2 relaxation in VASP, with the learned potential PET-MAD-S choosing the steps, 8 runs (32 to 50 atoms): 377 to 691 s each on 16 vCPUs (AMD EPYC, Intel Xeon).", "single points in VASP, in rev-vdW-DF2, optB88-vdW, BEEF-vdW, 3 runs (80 to 116 atoms): 695 to 1,802 s each on 32 vCPUs (AMD EPYC, Intel Xeon).", "single points in VASP, in r²SCAN+rVV10, 6 runs (32 to 116 atoms): 1,098 to 5,159 s each on 32 vCPUs (AMD EPYC, Intel Xeon).", "single points in VASP, in rev-vdW-DF2, with spin, 2 runs (84 to 116 atoms): 350 to 1,309 s each on 32 vCPUs (AMD EPYC, Intel Xeon).", "single points in VASP, in rev-vdW-DF2, optB88-vdW, BEEF-vdW, 3 runs (32 to 50 atoms): 539 to 1,162 s each on 16 vCPUs (AMD EPYC).", "search over packings with the learned potential PET-MAD-S and D3, 6 runs (44 to 50 atoms): 156 to 465 s each on 16 vCPUs (AMD EPYC, Intel Xeon).", "single points in VASP, in rev-vdW-DF2, with spin (50 atoms): 571 s on 16 vCPUs (AMD EPYC)."]}